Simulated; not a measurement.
{"series": "Adsorption of the compounds MI4 on Si(100)-(2×1), with one H on each dimer atom", "what_changes": "the central atom M", "about": "These values are gathered from the members' own records, and the series may have further members that aren't given here. A pair of members is compared in the methods that have both. The methods disagree on it if two put it in opposite orders, each by more than any stated margin, and it's otherwise too close to tell if one is within that margin. Signs are counted likewise. A percentage is null where the mean size is within the margin. Agreement between methods doesn't show that they're right.", "quantities": [{"quantity": "adsorption energy, in eV", "methods_and_checks": ["Plane-wave PAW DFT, with one adsorbate in a periodic slab's cell. A learned potential proposed the poses, r²SCAN+rVV10 relaxed the best, and the other functionals took its lowest structure, which they relaxed again on metals and left as it was elsewhere, so another form may be lower in them. Each value is for the lowest structure found in which the adsorbate stays whole, counted from the clean slab and the free adsorbate, and is negative for binding. A member that reacted in every start, or in effect in its lowest structure, is missing. Reactions weren't searched for and no barrier was calculated, so a member with no remark on a lower product may be only metastable too. Members can also differ in their cell, as each one's coverage shows, and unlike surfaces in their slab's thickness and in how fully they're ended."], "members": [{"member": "SiI4", "note": "0.8 per nm²; no bond to the surface; its class is unchecked against measurements", "r²SCAN+rVV10": -0.45, "rev-vdW-DF2": -0.46, "RPBE-D3": -0.5, "HSE06-D3": -0.77, "ωB97M-V": -0.6}, {"member": "TiI4", "note": "0.8 per nm²; no bond to the surface; its class is unchecked against measurements", "r²SCAN+rVV10": -0.45, "rev-vdW-DF2": -0.46, "RPBE-D3": -0.53, "HSE06-D3": -0.81, "ωB97M-V": -0.6}, {"member": "HfI4", "note": "0.8 per nm²; no bond to the surface; its class is unchecked against measurements", "r²SCAN+rVV10": -0.46, "rev-vdW-DF2": -0.47, "RPBE-D3": -0.53, "HSE06-D3": -0.85, "ωB97M-V": -0.63}], "agreement": {"margin": 0.05, "all methods": {"on_each_member's_sign": {"agree": 3, "disagree": 0}, "on_each_pair's_order": {"agree": 0, "disagree": 0, "too_close_to_tell": 3}}, "rev-vdW-DF2 against r²SCAN+rVV10": {"on_each_member's_sign": {"agree": 3, "disagree": 0}, "on_each_pair's_order": {"agree": 0, "disagree": 0, "too_close_to_tell": 3}, "mean_difference": -0.01, "mean_absolute_difference_as_percent_of_the_mean_size": 2.2, "mean_absolute_difference_in_changes_between_members_as_percent_of_their_mean_size": null}, "RPBE-D3 against r²SCAN+rVV10": {"on_each_member's_sign": {"agree": 3, "disagree": 0}, "on_each_pair's_order": {"agree": 0, "disagree": 0, "too_close_to_tell": 3}, "mean_difference": -0.0667, "mean_absolute_difference_as_percent_of_the_mean_size": 14.7, "mean_absolute_difference_in_changes_between_members_as_percent_of_their_mean_size": null}, "HSE06-D3 against r²SCAN+rVV10": {"on_each_member's_sign": {"agree": 3, "disagree": 0}, "on_each_pair's_order": {"agree": 0, "disagree": 0, "too_close_to_tell": 3}, "mean_difference": -0.357, "mean_absolute_difference_as_percent_of_the_mean_size": 78.7, "mean_absolute_difference_in_changes_between_members_as_percent_of_their_mean_size": null}, "ωB97M-V against r²SCAN+rVV10": {"on_each_member's_sign": {"agree": 3, "disagree": 0}, "on_each_pair's_order": {"agree": 0, "disagree": 0, "too_close_to_tell": 3}, "mean_difference": -0.157, "mean_absolute_difference_as_percent_of_the_mean_size": 34.6, "mean_absolute_difference_in_changes_between_members_as_percent_of_their_mean_size": null}}}]}